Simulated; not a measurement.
{"formula": "RaRhF6", "space_group": "R-3m", "property": "a calculation that gave no result", "of": {"calculation": "magnetocrystalline anisotropy", "settings": {"functional": "r2SCAN", "self-consistent": false}}, "method": {"name": "magnetocrystalline anisotropy, for the crystal as relaxed in r²SCAN", "program": "dft"}, "notes": ["The remaining notes are on the crystal's structure and ground state.", "Nearly all the compounds of Ra from which the hull is built are copies of like elements' compounds, so a missing competing phase is likelier than usual.", "The magnetic orders were compared without spin–orbit coupling, which is strong on Rh, and can change which is lowest.", "r²SCAN can choose the wrong magnetic order, or give one to a crystal that really has none."], "caution": "The crystal's structure or ground state is in some doubt; see the notes after the results.", "structure": {"cell": {"a": 7.602, "c": 7.353}, "sites": [["Ra", "3a", 0, 0, 0], ["Rh", "3b", 0, 0, 0.5], ["F", "18h", 0.1159, 0.8841, 0.6581]], "relaxed_in": "r²SCAN", "starting_structure": "a guess, made by putting other elements into another crystal's structure, with its cell estimated from like compounds, by learned potentials and a fit to DFT's volumes"}, "ground_state": {"method": "r²SCAN", "program": "dft", "energy_above_hull_meV_per_atom": 0, "magnetic_order": "ferromagnetic", "kind_of_order_is_decided_in_this_method": false}, "notes_on_the_results": {"notes": ["The anisotropy is not settled, since second variation couldn't be solved, and self-consistent runs alone aren't made for an order of so low a symmetry. The finest k-mesh has 128 points, with a smearing of 0.05 eV.", "The remaining notes are on the crystal's structure and ground state.", "The magnetic order is undecided, since the lowest states are too close to rank with confidence.", "A distortion to a lower symmetry strains the crystal by up to 2.2% and shifts atoms by up to 0.02 Å, which is averaged out in the structure that is given.", "Without a U, the gap in r²SCAN of a compound with moments on an open d shell can be several times too narrow."]}, "run_times": {"this_calculation": ["r²SCAN single point with force-theorem magnetic anisotropy, stopped by an error (8 atoms, 128 k-points, spin-polarised): 29 s on 16 vCPUs (Intel Xeon).", "r²SCAN single point (8 atoms, 128 k-points, spin-polarised): 71 s on 4 vCPUs (Intel Xeon).", "pymatgen, Ewald sums of magnetic dipoles: 1 s on 4 vCPUs (AMD EPYC).", "Together these used 13 vCPU-minutes."]}}